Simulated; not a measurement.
{"material": "amorphous Ge₂₁Si₁₆Te₆₃", "family": "chalcogenide glasses", "design": {"Ge": 21, "As": 0, "Sb": 0, "Si": 16, "Ga": 0, "chalcogens": {"Te": 100}}, "nominal_atomic_percent": {"Ge": 21, "Si": 16, "Te": 63.0}, "method": "One small cell of this glass, which a learned potential quenched from the melt. r²SCAN-D3 in the DFT code relaxed the atoms without spin, in a cell whose volume the potential had set, and HSE06 was run on the result. A gap lies between a cell's highest filled and lowest empty levels at Γ. The gap without tail states leaves about four orbitals per hundred atoms out of each band. The formation energy is from the elements' crystals, with no correction. The quench is many orders of magnitude faster than any real melt's, and the glass has no hydrogen or pores, so a deposited film may be denser or lighter. This composition may crystallise or unmix when it is really melted. In tests r²SCAN-D3 lowered the potential's resting cells by 20 to 75 meV/atom, so the potential's structures are approximate.", "check_against_measurements": "None of these values has been checked against measurements.", "atoms_in_the_cell": {"Ge": 17, "Si": 13, "Te": 51}, "shows_crystalline_order": false, "formation_energy_ev_per_atom": 0.049, "r2scan_gap_ev": 0.193, "r2scan_gap_without_tail_states_ev": 0.887, "hse06_gap_ev": 0.422, "hse06_gap_without_tail_states_ev": 1.227, "relaxation": {"converged": true, "steps": 18, "energy_change_ev": -2.0, "largest_force_left_ev_per_angstrom": 0.047}, "structure_from_the_learned_potential": {"cubic_cell_side_angstrom": 14.121, "positions_angstrom": {"Ge": [[7.165, 9.363, 6.906], [1.411, 10.281, 0.63], [2.149, 6.605, 2.634], [6.484, 11.462, 10.628], [9.658, 3.551, 8.711], [6.343, 3.328, 0.793], [8.513, 0.917, 2.36], [1.654, 4.231, 1.898], [11.455, 3.59, 12.272], [5.914, 14.058, 7.981], [4.076, 7.037, 8.179], [9.725, 9.283, 6.009], [6.093, 3.626, 8.146], [3.721, 3.162, 0.751], [2.249, 5.689, 6.54], [1.802, 10.147, 3.998], [13.179, 5.401, 10.829]], "Si": [[12.76, 11.714, 8.533], [9.772, 10.567, 9.549], [12.148, 2.317, 1.784], [10.895, 10.735, 11.603], [2.382, 7.586, 11.477], [9.191, 12.518, 8.425], [2.408, 5.896, 13.101], [12.639, 4.768, 7.448], [9.538, 3.766, 13.859], [8.393, 10.899, 2.819], [1.283, 12.988, 5.923], [2.893, 1.685, 6.626], [8.945, 10.146, 0.639]], "Te": [[7.169, 3.001, 3.268], [0.167, 12.402, 3.752], [0.176, 3.717, 9.036], [10.314, 6.926, 5.01], [3.518, 0.561, 0.895], [9.754, 12.112, 13.393], [8.071, 6.853, 3.415], [7.723, 9.151, 9.832], [0.169, 5.332, 14.065], [5.74, 11.582, 13.142], [0.447, 1.031, 6.922], [7.626, 5.411, 13.803], [3.228, 3.608, 5.066], [10.514, 11.02, 4.134], [4.231, 11.628, 9.31], [10.692, 4.37, 1.919], [4.488, 0.093, 12.517], [13.032, 11.968, 11.071], [7.438, 1.902, 6.725], [0.669, 7.426, 9.689], [8.272, 1.502, 13.83], [3.493, 10.939, 2.058], [0.074, 2.649, 3.224], [11.224, 8.304, 12.236], [11.029, 5.951, 9.079], [6.698, 9.245, 3.852], [6.221, 5.997, 7.007], [3.735, 13.647, 5.556], [4.787, 7.315, 10.745], [7.532, 12.101, 6.571], [11.551, 9.45, 8.113], [7.812, 13.788, 10.165], [11.336, 13.565, 7.523], [3.447, 7.394, 4.748], [2.245, 9.968, 12.253], [13.796, 6.249, 5.792], [6.931, 12.948, 2.725], [10.818, 1.886, 10.403], [11.161, 3.108, 6.348], [0.928, 11.141, 7.606], [11.023, 0.414, 3.03], [3.406, 3.718, 12.321], [3.927, 6.953, 0.718], [7.411, 4.005, 10.308], [4.304, 9.648, 7.261], [12.753, 1.643, 13.572], [10.878, 8.54, 0.837], [13.794, 12.172, 0.493], [6.954, 9.008, 13.766], [3.872, 2.293, 8.885], [0.255, 8.477, 2.358]]}}, "structure_relaxed_by_dft": {"cubic_cell_side_angstrom": 14.121, "positions_angstrom": {"Ge": [[7.041, 9.286, 7.07], [1.491, 10.483, 0.668], [2.202, 6.754, 2.647], [6.272, 11.447, 10.754], [10.299, 3.386, 8.942], [6.047, 3.448, 0.911], [8.312, 1.052, 2.478], [1.497, 4.362, 1.992], [11.448, 3.662, 12.374], [5.699, 13.869, 7.972], [4.043, 6.932, 8.153], [9.569, 9.368, 5.875], [6.395, 3.453, 7.892], [3.471, 3.026, 0.624], [2.27, 5.773, 6.504], [1.909, 10.5, 4.058], [13.709, 5.622, 10.654]], "Si": [[12.628, 11.699, 8.293], [9.756, 10.57, 9.631], [12.029, 2.432, 1.956], [11.047, 10.789, 11.578], [2.352, 7.548, 11.5], [9.097, 12.478, 8.462], [2.217, 5.872, 13.125], [12.814, 4.85, 7.316], [9.353, 3.64, 13.769], [8.693, 10.953, 2.737], [1.217, 13.084, 5.894], [2.897, 1.714, 6.8], [9.135, 10.216, 0.554]], "Te": [[6.8, 3.004, 3.409], [0.334, 12.765, 3.586], [0.621, 3.971, 8.684], [9.941, 6.715, 5.514], [3.51, 0.381, 0.79], [9.86, 12.192, 13.28], [8.265, 6.863, 3.305], [7.623, 9.246, 9.974], [0.011, 5.516, 0.154], [5.725, 11.412, 13.297], [0.546, 0.942, 7.353], [7.392, 5.32, 13.721], [3.295, 3.643, 5.247], [10.896, 10.669, 3.938], [3.946, 11.345, 9.504], [10.474, 4.403, 1.827], [4.352, 0.129, 12.299], [13.058, 12.089, 10.78], [7.368, 1.449, 6.494], [0.872, 7.745, 9.476], [7.743, 1.518, 14.027], [3.671, 10.914, 2.008], [14.041, 2.854, 3.474], [11.279, 8.342, 12.236], [11.338, 5.88, 9.179], [6.988, 9.281, 3.751], [6.374, 6.037, 7.045], [3.74, 13.718, 5.623], [4.709, 7.033, 10.684], [7.449, 12.005, 6.595], [11.427, 9.399, 8.076], [7.699, 13.697, 10.224], [11.093, 13.466, 7.262], [3.767, 7.221, 4.663], [1.466, 9.706, 12.341], [13.852, 6.499, 5.725], [7.078, 12.907, 2.918], [11.362, 1.703, 10.518], [11.083, 3.191, 6.428], [0.67, 10.931, 7.173], [10.773, 0.538, 3.157], [3.047, 3.663, 12.256], [3.904, 6.895, 0.648], [7.924, 3.649, 10.001], [4.171, 9.572, 7.338], [12.649, 1.705, 13.778], [11.137, 8.728, 0.845], [13.819, 12.211, 0.293], [7.133, 9.005, 13.771], [4.194, 2.335, 8.942], [0.413, 8.757, 2.487]]}}, "run_times": ["a learned potential's quench at 0.5 K/ps in LAMMPS, 4 melts to a run, 4 runs (400 atoms): 4,912 to 5,155 s each on 4 vCPUs (AMD EPYC).", "a learned potential's quench of 6 small cells in LAMMPS (81 atoms): 200 s on 4 vCPUs (AMD EPYC).", "r²SCAN-D3 relaxation, 6 runs (81 atoms): 141 to 255 s each on 16 vCPUs (AMD EPYC).", "r²SCAN-D3 single point, 6 runs (81 atoms): 9 to 23 s each on 16 vCPUs (AMD EPYC, Intel Xeon).", "HSE06 single point, 6 runs (81 atoms): 27 to 50 s each on 16 vCPUs (AMD EPYC, Intel Xeon)."]}